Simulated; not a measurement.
{"formula": "BaS2O7", "space_group": "P-1", "property": "orbital make-up of the electronic states", "method": {"name": "r²SCAN, with Löwdin's projections of the states", "program": "our DFT code", "known_error": "In our tests on 61 crystals, our DFT code and VASP agreed within 0.05 eV on a centre and 1 point on a share nine times in ten, but another choice of orbitals often changes a share by 10 to 60% of itself, and typically moves a centre by 0.1 eV, or by 0.3 for an early metal's d and 0.7 for a metal's p."}, "notes": ["Our DFT code projects the states on free atoms' orbitals, made orthogonal by Löwdin's method, and our own script averages over energy, so counts and shares are approximate.", "A shell's centre is the mean energy of the middle 80% of its filled states, over all its element's atoms, and its marks are the means around their 10% and 90% points. Its count includes its share of the bonds, so a formally empty shell has one too.", "Energies are from the valence-band top, and states are counted down to −12 eV, or −17 for Ba 5p. A shell may have gaps between its marks, so its centre is a mean and needn't be a level. Weight in a distant band can pull a mark far out, and the centre too.", "The shares of the highest filled and the lowest empty state are means over any states that are degenerate with them. Those within 0.3 eV can differ, since a flatter band nearby can outweigh that state.", "The empty d shell of Ba is projected on for the shares, and not for the counts.", "The d shell of Ba is wide enough to take in part of the neighbours' states, so its weight in the filled states can be too high.", "These states are calculated without spin–orbit coupling, which would split Ba 5p.", "The remaining notes are on the crystal's structure and ground state.", "The gap in r²SCAN is typically 20 to 30% too narrow, by our tests."], "caution": "Some of these results are doubtful; see the notes after them.", "structure": {"cell": {"a": 5.202, "b": 8.038, "c": 10.257, "alpha": 99.65, "beta": 103.44, "gamma": 108.95}, "sites": [["Ba", "1a", 0, 0, 0], ["Ba", "1h", 0.5, 0.5, 0.5], ["S", "2i", -0.007, 0.6942, 0.2783], ["S", "2i", 0.1703, 0.6917, 0.7803], ["O", "2i", 0.0018, 0.8039, 0.18], ["O", "2i", 0.195, 0.2939, 0.6408], ["O", "2i", -0.1075, 0.7036, 0.7744], ["O", "2i", 0.1736, 0.5161, 0.8345], ["O", "2i", 0.2658, 0.6976, 0.3536], ["O", "2i", 0.2116, 0.6646, 0.6448], ["O", "2i", 0.3993, 0.8399, 0.8903]], "relaxed_in": "r²SCAN", "starting_structure": "a guess, made by putting other elements into another crystal's structure, and relaxing or resizing it with learned potentials"}, "values": {"filled_shells": {"Ba 5p": {"electrons_per_atom": 6.0, "centre_eV": -10.39, "lower_mark_eV": -10.9, "upper_mark_eV": -8.5}, "S 3p": {"electrons_per_atom": 1.3, "centre_eV": -6.37, "lower_mark_eV": -10.7, "upper_mark_eV": -3.7}, "O 2p": {"electrons_per_atom": 4.9, "centre_eV": -3.0, "lower_mark_eV": -7.1, "upper_mark_eV": -0.7}}, "shares_within_0.3_eV_of_the_valence_band_top_percent": {"O 2p": 98, "Ba 5d": 1, "the rest": 1}, "shares_within_0.3_eV_of_the_conduction_band_bottom_percent": {"Ba 5d": 12, "O 2p": 10, "S 3p": 6, "the rest": 72}, "shares_of_the_highest_filled_state_percent": {"O 2p": 99, "the rest": 1}, "shares_of_the_lowest_empty_state_percent": {"Ba 5d": 9, "O 2p": 8, "S 3p": 4, "the rest": 78}}, "ground_state": {"method": "r²SCAN", "program": "our DFT code", "energy_above_hull_meV_per_atom": 14, "magnetic_order": "none"}, "notes_on_the_results": {"notes": ["What a shell has below the lowest energy that is counted, as in the 2s bands of N, O and F, is left out, so its count can be short. That limit may run through a band here, so the marks and centres of S 3p may depend on it.", "The highest energy at which Ba 5p holds most of the states is −10.00 eV, and the next band begins 1.50 eV above that.", "The rest of the states lies in shells that aren't named, such as most elements' outer s, or in no orbital, as between the atoms. At the conduction-band bottom it is so large that the named shells are a poor description. Most metals' empty p shells aren't projected on, so their neighbours' counts and shares take in part of that weight.", "The remaining notes are on the crystal's structure and ground state.", "The crystal's relaxation moved far from the starting structure."]}, "run_times": {"this_property": ["Our DFT code, r²SCAN single point with density of states, 2 runs (20 atoms, 60 k-points, 576-point k-mesh for the density of states): 57 s each on 16 vCPUs (AMD EPYC).", "Of these, the runs added for the analysis of the shells (methods run: r²SCAN) used 15 vCPU-minutes.", "Of these, the runs added for the analysis of the band edges (methods run: r²SCAN) used 15 vCPU-minutes.", "A calculation may also rest on runs that weren't added for it."]}}